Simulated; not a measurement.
{"material": "Fd-3m SrPd₂(110) on F-43m GaN(110)", "family": "metals on semiconductors and insulators", "design": {"substrate": "GaN F-43m", "film": "SrPd2", "fit": 1}, "method": "One abrupt interface between two stoichiometric slabs in vacuum, at 0 K, with the film strained to the substrate. Indices are on the axes of each space group's standard setting. Each crystal was relaxed beforehand in r²SCAN+rVV10 in VASP. The learned potential PET-MAD ranked its faces and endings, and with D3 chose the arrangement, and but for magnetic metals and some other magnets set the film's thinning and inner displacements and each slab's far face, which DFT holds as they are. r²SCAN+rVV10 in our DFT code (PAW, 480 eV, dipole correction) relaxed up to 6 Å on each side of the interface, and the same atoms of each slab alone, for up to three pairs of endings. The values are those of the pair with the highest work of separation less the cost of its two cuts, which is the potential's less what the bare slabs gain in DFT. Band edges are those of the unstrained bulk crystals in HSE06, plus any spin–orbit shift from r²SCAN in VASP, lined up by the atoms' potentials in each slab's middle, and followed to the interface along any field there.", "check_against_measurements": {"summary": "The barriers were compared with published measurements on 249 pairs, whatever face was measured and with a pair's two barriers related by its measured gap, and were 0.45 eV off for electrons and 0.53 for holes (root mean square), with the largest misses on wide gaps. Their differences between two substrates under one metal beat predicting none, though for electrons only narrowly without the gaps of over 5 eV, but those between two metals on one substrate didn't: they were 0.44 eV off against 0.38, though 70% of those measured at 0.2 eV or more had the right sign. The works were compared with those of 62 pairs, mostly from liquid drops on ceramics or glass and then raised by 28% (the median by which the solid metals' calculated surface energies exceed their liquids' measured surface tensions), and were 0.76 J/m² too high on average, most of all on nitrides, SiC and diamond, and their differences were worse than predicting none (1.04 against 0.54 J/m²). The dipole is unchecked. Where two metals' barriers were calculated to differ by 0.65 eV or more, the measured difference was typically a third of that, so a ranking of metals is the calculation's, and may not hold in real contacts. The 25 electron barriers that were calculated at 0.6 eV or less, with 1.5 eV or more for holes, were 0.5 eV too low on average. About a fifth of the library was added after this comparison: most of its magnets, ordered alloys and semimetals, every crystal of over 24 atoms, and those with Pr, Nd or a noble gas. Eleven electron barriers with those metals, seven of them Cr's, were then 0.77 eV off, or 0.43 without Cr on BN, which was 2.2 eV too low. Three more were stopped unfinished.", "properties": {"electron barrier": {"bar": "missed, with an error in a change of substrate of 0.63 eV, against a bar of 0.40 and 1.31 for predicting no change", "least_change_taken_as_resolved": "0.65 eV"}, "hole barrier": {"bar": "missed, with an error in a change of substrate of 0.80 eV, against a bar of 0.40 and 1.71 for predicting no change", "least_change_taken_as_resolved": "0.8 eV"}}, "failed": {"a barrier's change between two metals on one substrate": "an error of 0.44 eV, against a bar of 0.40 and 0.38 for predicting no change", "work of separation": "an error in a change of 1.04 J/m², against a bar of 0.45 and 0.54 for predicting no change"}}, "known_limit": "Against measurements of liquid metals on crystals with a gap, this method's works of separation did worse than predicting no change. They are those of ideal, clean faces, and can be many times the measured ones, above all on diamond, SiC and nitrides. Our DFT code often warns that a k-mesh, which is shifted off Γ, lacks the crystal's symmetry. For 107 bulk crystals with that warning, the HSE06 gaps were within 0.1 eV of VASP's. Its effect on the slabs is untested.", "warnings": ["Nothing tests how far the two crystals would react in time, or whether this interface could be grown. Other faces, endings or oxygen contents can give very different values."], "substrate": {"formula": "GaN", "space_group": "F-43m", "lattice_lengths_A": [4.497, 4.497, 4.497], "face": "(110)", "cells_in_the_ending": 1, "outer_planes_before_relaxing": "GaN, GaN at 1.6 Å", "on_the_relaxed_bare_face": "each element's outermost atom lies at a depth of 0.0 Å for N and 0.2 Å for Ga", "hse06_gap_eV": 3.0, "r2scan_rvv10_gap_without_spin_orbit_coupling_eV": 2.14, "spin_orbit_coupling_included": true, "bare_ionisation_energy_eV": 6.66, "bare_electron_affinity_eV": 3.66}, "film": {"formula": "SrPd2", "space_group": "Fd-3m", "lattice_lengths_A": [7.834, 7.834, 7.834], "face": "(110)", "cells_in_the_ending": 1, "outer_planes_before_relaxing": "Pd₂, Sr₂Pd₂ at 1.4 Å, Pd₂ at 2.8 Å", "on_the_relaxed_bare_face": "each element's outermost atom lies at a depth of 0.0 Å for Pd and 0.9 Å for Sr", "note": "The lattice lengths are the unstrained crystal's, and the bare levels the strained film's.", "bare_work_function_eV": 3.84}, "fit": "1 cell of SrPd₂(110) on 3 of GaN(110), with [1-10] along [1-1-2], in 42.9 Å² and 102 atoms; the film is strained by −0.6% and −0.6% in the plane and +0.7% along its normal", "values": {"electron_barrier_eV": 1.03, "hole_barrier_eV": 1.97, "work_of_separation_J_per_m2": 2.09, "shortest_distance_across_A": 2.23, "interface_dipole_eV": -0.85}, "standard_errors": {}, "definitions": {"electron_barrier_eV": "The substrate's conduction edge less the Fermi level.", "hole_barrier_eV": "The Fermi level less the substrate's valence edge.", "work_of_separation_J_per_m2": "The energy to part the interface into two relaxed slabs, with the film still strained.", "shortest_distance_across_A": "The shortest distance between an atom of the substrate and one of the film.", "interface_dipole_eV": "How far joining raises the film's levels against the substrate's, from where a common vacuum level puts them."}, "search": ["the learned potential PET-MAD, with D3's dispersion, relaxed 32 placings of 3 pairs of endings, and has a work of separation of 2.11 J/m² for this one", "GaN ends, before relaxing and in one cell of its face, in GaN, GaN at 1.6 Å", "SrPd₂ ends, before relaxing and in one cell of its face, in Pd₂, Sr₂Pd₂ at 1.4 Å, Pd₂ at 2.8 Å"], "other_endings": ["in the same DFT with SrPd₂ ending in Sr₂Pd₂, Pd₂ at 1.4 Å, Sr₂Pd₂ at 2.8 Å, which ranks 0.21 J/m² behind: electron barrier 0.58 eV, hole barrier 2.42 eV, dipole −1.40 eV and work of separation 1.89 J/m², with a bare work function of 2.84 eV for SrPd₂ and Pd–Ga nearest across (its joined cell's furthest atom, of Ga, moved 0.54 Å)", "in the same DFT with SrPd₂ ending in Pd, Sr₂Pd₂ at 1.4 Å, Pd₂ at 2.8 Å (the cut goes through a plane of Pd₂, and leaves it partly filled, with Pd), which ranks 0.25 J/m² behind: electron barrier 0.96 eV, hole barrier 2.05 eV, dipole −1.11 eV and work of separation 1.81 J/m², with a bare work function of 3.51 eV for SrPd₂ and Pd–N nearest across (its joined cell's furthest atom, of Pd, moved 0.50 Å)"], "bonding": "shortest distance across 2.23 Å (Pd–N, the film's atom first); contacts within 1.17 times their covalent radii and 0.7 Å of both atoms' shortest: Pd–N 4.7 per nm² at 2.23–2.34 Å, Sr–N 4.7 per nm² at 2.49–2.72 Å, Pd–Ga 7.0 per nm² at 2.50–2.94 Å, Sr–Ga 2.3 per nm² at 3.15 Å", "structure": {"cell_A": [[3.18, 4.497, 0.0], [-6.359, 4.497, 0.0], [0.0, 0.0, 44.8]], "symbols": "Ga N Ga N Ga N Ga N Ga N Ga N Ga N Ga N Ga N Ga N Ga N Ga N Ga N Ga N Ga N Ga N Ga N Ga N Ga N Ga N Ga N Ga N Ga N Ga N Ga N Ga N Ga N Ga N Ga N Ga N Ga N Ga N Ga N Ga N Ga N Ga N Sr Sr Pd Pd Pd Pd Sr Sr Pd Pd Pd Pd Sr Sr Pd Pd Pd Pd Sr Sr Pd Pd Pd Pd Sr Sr Pd Pd Pd Pd", "substrate_atoms": 72, "positions_from_the_learned_potential_A": [[-1.59, 6.96, 6.86], [-3.18, 3.36, 6.63], [-3.18, 4.51, 8.19], [-1.59, 5.61, 8.23], [-1.59, 6.75, 9.84], [-3.18, 7.88, 9.81], [-3.18, 4.5, 11.4], [-1.59, 5.62, 11.4], [-1.59, 6.74, 12.99], [-3.18, 7.87, 12.99], [-0.0, 4.5, 14.58], [-1.59, 5.62, 14.58], [-1.59, 6.74, 16.17], [-3.18, 3.37, 16.17], [-3.18, 4.5, 17.76], [-1.59, 5.62, 17.76], [-1.59, 6.75, 19.33], [-3.18, 7.87, 19.34], [-3.17, 4.5, 20.92], [-1.59, 5.61, 20.91], [-1.61, 6.79, 22.45], [-3.21, 7.86, 22.46], [-3.14, 4.53, 24.02], [-1.65, 5.73, 24.05], [1.59, 2.47, 6.86], [-3.18, 7.86, 6.63], [0.0, 0.02, 8.19], [-4.77, 5.61, 8.23], [1.59, 2.26, 9.84], [0.0, 3.38, 9.81], [0.0, 0.0, 11.4], [-4.77, 5.62, 11.4], [1.59, 2.25, 12.99], [0.0, 3.37, 12.99], [-3.18, 4.5, 14.58], [-4.77, 5.62, 14.58], [1.59, 2.25, 16.17], [-3.18, 7.87, 16.17], [0.0, 0.0, 17.76], [-4.77, 5.62, 17.76], [-4.77, 6.74, 19.35], [0.0, 3.36, 19.35], [-0.01, 0.01, 20.9], [-4.77, 5.62, 20.94], [-4.77, 6.72, 22.57], [-0.0, 3.37, 22.54], [-3.13, 8.96, 24.04], [-4.75, 5.56, 24.13], [-1.59, 2.47, 6.86], [0.0, 3.36, 6.63], [0.0, 4.51, 8.19], [1.59, 5.61, 8.23], [-1.59, 2.26, 9.84], [-3.18, 3.38, 9.81], [-0.0, 4.5, 11.4], [-1.59, 1.12, 11.4], [-1.59, 2.25, 12.99], [-3.18, 3.37, 12.99], [3.18, 4.5, 14.58], [1.59, 5.62, 14.58], [-1.59, 2.25, 16.17], [-0.0, 3.37, 16.17], [-0.0, 4.5, 17.76], [-1.59, 1.12, 17.76], [-1.59, 2.25, 19.36], [-3.18, 3.37, 19.35], [0.0, 4.49, 20.93], [1.58, 5.63, 20.96], [-1.58, 2.22, 22.58], [-3.16, 3.34, 22.51], [-0.09, 4.61, 24.04], [1.61, 5.56, 24.24], [-4.7, 5.54, 38.16], [1.18, 4.75, 38.17], [-3.34, 2.89, 37.76], [-1.76, 5.14, 37.77], [-2.64, 7.46, 36.72], [-0.86, 2.82, 36.73], [-0.15, 5.69, 35.17], [-3.35, 4.58, 35.17], [1.43, 2.89, 35.29], [-0.16, 0.64, 35.29], [-0.93, 2.87, 33.85], [-2.58, 7.41, 33.85], [-4.93, 5.7, 32.47], [1.42, 4.58, 32.47], [-3.34, 2.89, 32.47], [-1.75, 5.14, 32.47], [-2.55, 7.39, 31.08], [-0.96, 2.89, 31.08], [-0.15, 5.69, 29.73], [-3.39, 4.62, 29.68], [1.43, 2.9, 29.71], [-0.16, 0.65, 29.71], [-0.88, 2.83, 28.31], [-2.62, 7.46, 28.27], [-4.76, 5.7, 26.63], [1.39, 4.69, 26.8], [-3.35, 2.94, 27.17], [-1.66, 5.1, 27.09], [-2.26, 7.18, 25.58], [-1.29, 2.97, 25.52]], "relaxed_positions_A": [[-1.59, 6.96, 6.86], [-3.18, 3.36, 6.63], [-3.18, 4.51, 8.19], [-1.59, 5.61, 8.23], [-1.59, 6.75, 9.84], [-3.18, 7.88, 9.81], [-3.18, 4.5, 11.4], [-1.59, 5.62, 11.4], [-1.59, 6.74, 12.99], [-3.18, 7.87, 12.99], [0.0, 4.5, 14.58], [-1.59, 5.62, 14.58], [-1.59, 6.74, 16.17], [-3.18, 3.37, 16.17], [-3.18, 4.5, 17.76], [-1.59, 5.62, 17.76], [-1.59, 6.75, 19.33], [-3.18, 7.87, 19.34], [-3.18, 4.5, 20.92], [-1.59, 5.61, 20.91], [-1.61, 6.78, 22.46], [-3.21, 7.86, 22.46], [-3.16, 4.55, 24.0], [-1.65, 5.71, 24.04], [1.59, 2.47, 6.86], [-3.18, 7.86, 6.63], [0.0, 0.02, 8.19], [-4.77, 5.61, 8.23], [1.59, 2.26, 9.84], [0.0, 3.38, 9.81], [0.0, 0.0, 11.4], [-4.77, 5.62, 11.4], [1.59, 2.25, 12.99], [0.0, 3.37, 12.99], [-3.18, 4.5, 14.58], [-4.77, 5.62, 14.58], [1.59, 2.25, 16.17], [-3.18, 7.87, 16.17], [0.0, 0.0, 17.76], [-4.77, 5.62, 17.76], [-4.77, 6.74, 19.36], [-0.0, 3.37, 19.35], [-0.01, 0.01, 20.91], [-4.77, 5.61, 20.94], [-4.78, 6.73, 22.57], [-0.01, 3.36, 22.54], [-3.14, 8.94, 24.07], [-4.76, 5.57, 24.13], [-1.59, 2.47, 6.86], [0.0, 3.36, 6.63], [0.0, 4.51, 8.19], [1.59, 5.61, 8.23], [-1.59, 2.26, 9.84], [-3.18, 3.38, 9.81], [0.0, 4.5, 11.4], [-1.59, 1.12, 11.4], [-1.59, 2.25, 12.99], [-3.18, 3.37, 12.99], [3.18, 4.5, 14.58], [1.59, 5.62, 14.58], [-1.59, 2.25, 16.17], [0.0, 3.37, 16.17], [0.0, 4.5, 17.76], [-1.59, 1.12, 17.76], [-1.59, 2.25, 19.36], [-3.18, 3.37, 19.35], [-0.0, 4.49, 20.94], [1.58, 5.62, 20.96], [-1.58, 2.21, 22.6], [-3.16, 3.34, 22.52], [-0.09, 4.6, 24.06], [1.61, 5.56, 24.24], [-4.68, 5.56, 38.19], [1.19, 4.78, 38.2], [-3.33, 2.91, 37.79], [-1.74, 5.16, 37.79], [-2.63, 7.48, 36.75], [-0.85, 2.85, 36.75], [-0.14, 5.71, 35.2], [-3.34, 4.61, 35.2], [1.44, 2.91, 35.32], [-0.15, 0.67, 35.32], [-0.92, 2.89, 33.88], [-2.56, 7.43, 33.88], [-4.92, 5.72, 32.5], [1.44, 4.6, 32.5], [-3.33, 2.91, 32.5], [-1.74, 5.16, 32.5], [-2.54, 7.41, 31.1], [-0.94, 2.91, 31.1], [-0.13, 5.71, 29.75], [-3.38, 4.65, 29.7], [1.44, 2.91, 29.72], [-0.17, 0.66, 29.73], [-0.87, 2.86, 28.34], [-2.61, 7.49, 28.3], [-4.77, 5.75, 26.61], [1.41, 4.72, 26.82], [-3.33, 3.0, 27.2], [-1.61, 5.14, 27.12], [-2.25, 7.17, 25.61], [-1.26, 2.96, 25.57]], "largest_force_eV_per_A": 0.056}, "run_times": ["structure search with the learned potential PET-MAD and D3 (102 atoms): 334 s on 16 vCPUs (AMD EPYC).", "r²SCAN+rVV10 potentials and edges of a bulk crystal in our DFT code (2 atoms): 6 s on 16 vCPUs (AMD EPYC).", "HSE06 band edges of a bulk crystal in our DFT code (2 atoms): 4 s on 16 vCPUs (AMD EPYC).", "r²SCAN+rVV10 relaxation of a slab in our DFT code, 7 runs (30 to 102 atoms): 42 to 1,223 s each on 16 vCPUs (Intel Xeon).", "r²SCAN+rVV10 single point of a slab in our DFT code, 7 runs (30 to 102 atoms): 54 to 436 s each on 16 vCPUs (AMD EPYC, Intel Xeon)."]}